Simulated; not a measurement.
{"material": "I4/mmm Ba₂ZnN₂(001) on Pnma Mg₂SiO₄(101)", "family": "junctions of semiconductors and insulators", "design": {"substrate": "Mg2SiO4", "film": "Ba2ZnN2", "fit": 1}, "method": "One abrupt interface between two stoichiometric slabs in vacuum, at 0 K, with the film strained to the substrate. Indices are on the axes of each space group's standard setting. Each crystal was relaxed beforehand in r²SCAN+rVV10 in VASP. The learned potential PET-MAD ranked its faces and endings, and with D3 chose the arrangement, and but for magnetic metals and some other magnets set the film's thinning and inner displacements and each slab's far face, which DFT holds as they are. r²SCAN+rVV10 in our DFT code (PAW, 480 eV, dipole correction) relaxed up to 6 Å on each side of the interface, and the same atoms of each slab alone, for up to three pairs of endings. The values are those of the pair with the highest work of separation less the cost of its two cuts, which is the potential's less what the bare slabs gain in DFT. Band edges are those of the unstrained bulk crystals in HSE06, plus any spin–orbit shift from r²SCAN in VASP, lined up by the atoms' potentials in each slab's middle, and followed to the interface along any field there.", "check_against_measurements": {"summary": "The valence offsets were compared with published measurements on 103 pairs, whatever face was measured, and the conduction offsets on 40, many of them derived from measured gaps. They were 0.91 and 0.93 eV off (root mean square). Half of the valence offsets were within 0.38 eV, but 19 missed by over 1 eV, and the worst by 3.9 eV. Sorted afterwards, those with a face that is said to be made neutral by a partly filled plane, or with a warning of a field, did no better than predicting no change, and those with a gap of over 6 eV were about 1.2 eV off. The work and the dipole are unchecked. About a fifth of the library was added after this comparison: most of its magnets, ordered alloys and semimetals, every crystal of over 24 atoms, and those with Pr, Nd or a noble gas.", "properties": {"valence offset": {"bar": "missed, with a mean error in a change of 0.92 eV, against a bar of 0.35 and 1.76 for predicting no change", "least_change_taken_as_resolved": "0.95 eV"}, "conduction offset": {"bar": "missed, with a mean error in a change of 0.70 eV, against a bar of 0.35 and 1.42 for predicting no change", "least_change_taken_as_resolved": "0.95 eV"}}}, "known_limit": "Our DFT code often warns that a k-mesh, which is shifted off Γ, lacks the crystal's symmetry. For 107 bulk crystals with that warning, the HSE06 gaps were within 0.1 eV of VASP's. Its effect on the slabs is untested.", "warnings": ["Only those faces of Mg₂SiO₄ that have small cells were tried, so it may have one of lower energy.", "Nothing tests how far the two crystals would react in time, or whether this interface could be grown. Other faces, endings or oxygen contents can give very different values."], "caution": "Some of these results are doubtful; see the notes after them.", "substrate": {"formula": "Mg2SiO4", "space_group": "Pnma", "lattice_lengths_A": [10.116, 5.941, 4.739], "face": "(101)", "cells_in_the_ending": 1, "outer_planes_before_relaxing": "Mg₂, O₃ at 0.5 Å, Mg₂O at 1.1 Å, SiO₂ at 1.4 Å (the cut goes through a plane of Mg₄, and leaves it partly filled, with Mg₂)", "on_the_relaxed_bare_face": "each element's outermost atom lies at a depth of 0.0 Å for Mg, 0.1 Å for O and 0.9 Å for Si", "hse06_gap_eV": 6.78, "r2scan_rvv10_gap_without_spin_orbit_coupling_eV": 5.67, "spin_orbit_coupling_included": false, "bare_ionisation_energy_eV": 6.37, "bare_electron_affinity_eV": -0.41}, "film": {"formula": "Ba2ZnN2", "space_group": "I4/mmm", "lattice_lengths_A": [4.146, 4.146, 12.914], "face": "(001)", "cells_in_the_ending": 1, "outer_planes_before_relaxing": "BaN, Zn at 2.0 Å", "on_the_relaxed_bare_face": "each element's outermost atom lies at a depth of 0.0 Å for Ba, 0.4 Å for N and 2.2 Å for Zn", "note": "The lattice lengths are the unstrained crystal's, and the bare levels the strained film's.", "hse06_gap_eV": 1.18, "r2scan_rvv10_gap_without_spin_orbit_coupling_eV": 0.67, "spin_orbit_coupling_included": true, "bare_ionisation_energy_eV": 2.23, "bare_electron_affinity_eV": 1.05}, "fit": "4 cells of Ba₂ZnN₂(001) on 1 of Mg₂SiO₄(101), with [1-10] along [010], in 66.4 Å² and 220 atoms; the film is strained by +1.3% and −4.7% in the plane and +1.9% along its normal", "values": {"valence_offset_eV": 4.1, "conduction_offset_eV": -1.5, "work_of_separation_J_per_m2": 1.77, "shortest_distance_across_A": 1.95, "interface_dipole_eV": -0.05, "alignment": "straddling (type I), with the lower conduction edge in Ba₂ZnN₂ and the higher valence edge in Ba₂ZnN₂"}, "standard_errors": {}, "definitions": {"valence_offset_eV": "The film's valence edge less the substrate's.", "conduction_offset_eV": "The film's conduction edge less the substrate's.", "work_of_separation_J_per_m2": "The energy to part the interface into two relaxed slabs, with the film still strained.", "shortest_distance_across_A": "The shortest distance between an atom of the substrate and one of the film.", "interface_dipole_eV": "How far joining raises the film's levels against the substrate's, from where a common vacuum level puts them."}, "search": ["the learned potential PET-MAD, with D3's dispersion, relaxed 32 placings, and has a work of separation of 1.69 J/m² for this one", "Mg₂SiO₄ ends, before relaxing and in one cell of its face, in Mg₂, O₃ at 0.5 Å, Mg₂O at 1.1 Å, SiO₂ at 1.4 Å (the cut goes through a plane of Mg₄, and leaves it partly filled, with Mg₂)", "Ba₂ZnN₂ ends, before relaxing and in one cell of its face, in BaN, Zn at 2.0 Å"], "other_endings": [], "bonding": "shortest distance across 1.95 Å (N–Mg, the film's atom first); contacts within 1.17 times their covalent radii and 0.7 Å of both atoms' shortest: N–Mg 3.0 per nm² at 1.95–1.96 Å, Ba–O 10.5 per nm² at 2.64–3.26 Å", "structure": {"cell_A": [[5.941, 0.0, 0.0], [0.0, 11.171, 0.0], [0.0, 0.0, 60.48]], "symbols": "Mg Mg O O O O Mg Mg O O Si O O Si Si O O Si O O Mg Mg O O O O Mg Mg Mg Mg O O O O Mg Mg O O Si O O Si Si O O Si O O Mg Mg O O O O Mg Mg Mg Mg O O O O Mg Mg O O Si O O Si Si O O Si O O Mg Mg O O O O Mg Mg Mg Mg O O O O Mg Mg O O Si O O Si Si O O Si O O Mg Mg O O O O Mg Mg Mg Mg O O O O Mg Mg O O Si O O Si Si O O Si O O Mg Mg O O O O Mg Mg Ba N Zn N Ba Ba N Zn N Ba Ba N Zn N Ba Ba N Zn N Ba Ba N Zn N Ba Ba N Zn N Ba Ba N Zn N Ba Ba N Zn N Ba Ba N Zn N Ba Ba N Zn N Ba Ba N Zn N Ba Ba N Zn N Ba Ba N Zn N Ba Ba N Zn N Ba Ba N Zn N Ba Ba N Zn N Ba", "substrate_atoms": 140, "positions_from_the_learned_potential_A": [[3.25, 6.97, 6.88], [2.53, 1.66, 6.9], [0.02, 3.23, 7.03], [3.18, 3.46, 6.96], [4.55, 8.26, 7.08], [1.62, 7.9, 7.48], [1.47, 4.22, 7.87], [1.49, 9.77, 8.08], [1.43, 0.59, 8.0], [4.22, 1.32, 7.86], [4.57, 2.93, 7.77], [0.21, 5.77, 8.46], [2.75, 5.82, 8.37], [4.5, 8.8, 8.57], [1.42, 6.79, 8.69], [5.77, 9.73, 9.02], [3.22, 9.75, 8.97], [1.44, 1.35, 9.44], [1.53, 3.0, 9.4], [4.5, 3.53, 9.34], [4.48, 5.64, 9.58], [4.41, 0.2, 9.57], [4.45, 7.68, 9.81], [1.48, 7.47, 10.17], [0.12, 1.09, 10.36], [2.73, 1.02, 10.39], [2.99, 8.73, 10.82], [3.01, 3.1, 10.78], [5.94, 3.15, 10.79], [5.92, 8.72, 10.85], [5.76, 5.19, 11.31], [3.17, 5.18, 11.29], [4.45, 10.01, 11.44], [1.48, 9.77, 11.79], [1.49, 6.16, 11.94], [1.49, 0.61, 12.04], [1.49, 2.76, 12.21], [4.46, 3.19, 12.24], [4.46, 4.85, 12.25], [0.19, 7.77, 12.7], [2.78, 7.77, 12.7], [4.46, 10.73, 12.88], [1.49, 8.71, 13.05], [5.75, 0.5, 13.23], [3.16, 0.5, 13.23], [1.49, 3.42, 13.68], [1.49, 5.08, 13.69], [4.46, 5.51, 13.72], [4.46, 7.65, 13.89], [4.46, 2.1, 13.96], [4.46, 9.67, 14.15], [1.49, 9.42, 14.51], [0.19, 3.09, 14.63], [2.78, 3.09, 14.63], [2.97, 10.72, 15.11], [2.97, 5.14, 15.11], [0.0, 5.14, 15.11], [0.0, 10.72, 15.11], [5.75, 7.19, 15.59], [3.16, 7.19, 15.59], [4.46, 0.86, 15.72], [1.49, 0.61, 16.07], [1.49, 8.18, 16.26], [1.49, 2.62, 16.33], [1.49, 4.77, 16.5], [4.46, 5.2, 16.54], [4.46, 6.86, 16.54], [0.19, 9.78, 17.0], [2.78, 9.78, 17.0], [4.46, 1.57, 17.17], [1.49, 10.72, 17.35], [5.75, 2.51, 17.52], [3.16, 2.51, 17.52], [1.49, 5.43, 17.97], [1.49, 7.09, 17.98], [4.46, 7.52, 18.01], [4.46, 9.66, 18.18], [4.46, 4.11, 18.25], [4.46, 0.51, 18.44], [1.49, 0.26, 18.8], [0.19, 5.1, 18.92], [2.78, 5.1, 18.92], [2.97, 1.56, 19.4], [2.97, 7.15, 19.4], [0.0, 7.15, 19.4], [0.0, 1.56, 19.4], [5.75, 9.2, 19.88], [3.16, 9.2, 19.88], [4.46, 2.87, 20.01], [1.49, 2.62, 20.36], [1.49, 10.19, 20.55], [1.49, 4.63, 20.63], [1.49, 6.78, 20.79], [4.46, 7.21, 20.83], [4.46, 8.87, 20.83], [0.19, 0.62, 21.29], [2.78, 0.62, 21.29], [4.46, 3.58, 21.46], [1.49, 1.56, 21.64], [5.75, 4.52, 21.81], [3.16, 4.52, 21.81], [1.49, 7.44, 22.27], [1.49, 9.1, 22.27], [4.46, 9.53, 22.3], [4.46, 0.5, 22.46], [4.46, 6.13, 22.55], [4.46, 2.52, 22.73], [1.48, 2.27, 23.08], [0.19, 7.1, 23.22], [2.78, 7.1, 23.2], [2.96, 3.58, 23.67], [2.96, 9.17, 23.68], [0.01, 9.17, 23.7], [0.01, 3.57, 23.68], [5.75, 0.06, 24.17], [3.17, 0.07, 24.18], [4.47, 4.83, 24.36], [1.48, 4.6, 24.7], [1.49, 0.95, 24.85], [1.52, 6.64, 24.94], [1.5, 8.75, 25.08], [4.45, 9.27, 25.08], [4.46, 10.92, 25.13], [0.23, 2.55, 25.57], [2.78, 2.57, 25.51], [4.44, 5.51, 25.83], [1.51, 3.51, 25.94], [5.75, 6.47, 26.19], [3.2, 6.49, 26.1], [1.53, 9.37, 26.59], [1.5, 11.01, 26.56], [4.51, 0.47, 26.6], [4.43, 2.49, 26.47], [4.38, 8.12, 26.65], [4.58, 4.39, 27.04], [1.55, 4.05, 27.43], [0.11, 9.04, 27.39], [2.79, 8.91, 27.47], [0.0, 11.01, 27.81], [0.26, 5.41, 27.83], [0.19, 11.03, 53.6], [3.16, 11.02, 53.16], [3.14, 11.03, 51.35], [3.13, 11.03, 49.54], [0.17, 11.03, 49.36], [3.14, 11.03, 46.91], [0.17, 11.03, 46.67], [0.17, 11.03, 44.85], [0.17, 11.02, 43.03], [3.14, 11.03, 42.79], [0.17, 11.03, 40.33], [3.14, 11.03, 40.1], [3.14, 11.03, 38.27], [3.14, 11.02, 36.45], [0.17, 11.03, 36.21], [3.13, 11.03, 33.71], [0.11, 11.04, 33.37], [0.12, 11.15, 31.57], [0.22, 0.06, 29.73], [3.18, 10.83, 29.34], [0.19, 5.44, 53.6], [3.16, 5.43, 53.16], [3.14, 5.44, 51.35], [3.13, 5.44, 49.54], [0.17, 5.44, 49.36], [3.14, 5.44, 46.91], [0.17, 5.44, 46.67], [0.17, 5.44, 44.85], [0.17, 5.44, 43.03], [3.14, 5.44, 42.79], [0.17, 5.44, 40.33], [3.14, 5.44, 40.1], [3.14, 5.44, 38.27], [3.14, 5.44, 36.45], [0.17, 5.44, 36.21], [3.14, 5.42, 33.72], [0.09, 5.43, 33.4], [0.15, 5.49, 31.59], [0.25, 5.58, 29.76], [3.29, 5.36, 29.35], [3.16, 2.65, 53.6], [0.19, 2.64, 53.16], [0.17, 2.65, 51.35], [0.16, 2.65, 49.54], [3.14, 2.65, 49.36], [0.17, 2.65, 46.91], [3.14, 2.65, 46.67], [3.14, 2.65, 44.85], [3.14, 2.65, 43.03], [0.17, 2.65, 42.79], [3.14, 2.65, 40.33], [0.17, 2.65, 40.1], [0.17, 2.65, 38.27], [0.17, 2.65, 36.45], [3.14, 2.65, 36.21], [0.19, 2.65, 33.79], [3.1, 2.61, 33.65], [3.28, 2.65, 31.84], [3.33, 2.82, 30.07], [0.59, 2.75, 29.71], [3.16, 8.24, 53.6], [0.19, 8.23, 53.16], [0.17, 8.23, 51.35], [0.16, 8.24, 49.54], [3.14, 8.23, 49.36], [0.17, 8.24, 46.91], [3.14, 8.23, 46.67], [3.14, 8.23, 44.85], [3.14, 8.23, 43.03], [0.17, 8.23, 42.79], [3.14, 8.24, 40.33], [0.17, 8.23, 40.1], [0.17, 8.23, 38.27], [0.17, 8.23, 36.45], [3.14, 8.23, 36.21], [0.18, 8.24, 33.79], [2.88, 8.19, 33.73], [3.28, 8.24, 31.97], [3.74, 8.41, 30.28], [0.38, 8.32, 29.92]], "relaxed_positions_A": [[3.25, 6.97, 6.88], [2.53, 1.66, 6.9], [0.02, 3.23, 7.03], [3.18, 3.46, 6.96], [4.55, 8.26, 7.08], [1.62, 7.9, 7.48], [1.47, 4.22, 7.87], [1.49, 9.77, 8.08], [1.43, 0.59, 8.0], [4.22, 1.32, 7.86], [4.57, 2.93, 7.77], [0.21, 5.77, 8.46], [2.75, 5.82, 8.37], [4.5, 8.8, 8.57], [1.42, 6.79, 8.69], [5.77, 9.73, 9.02], [3.22, 9.75, 8.97], [1.44, 1.35, 9.44], [1.53, 3.0, 9.4], [4.5, 3.53, 9.34], [4.48, 5.64, 9.58], [4.41, 0.2, 9.57], [4.45, 7.68, 9.81], [1.48, 7.47, 10.17], [0.12, 1.09, 10.36], [2.73, 1.02, 10.39], [2.99, 8.73, 10.82], [3.01, 3.1, 10.78], [5.94, 3.15, 10.79], [5.92, 8.72, 10.85], [5.76, 5.19, 11.31], [3.17, 5.18, 11.29], [4.45, 10.01, 11.44], [1.48, 9.77, 11.79], [1.49, 6.16, 11.94], [1.49, 0.61, 12.04], [1.49, 2.76, 12.21], [4.46, 3.19, 12.24], [4.46, 4.85, 12.25], [0.19, 7.77, 12.7], [2.78, 7.77, 12.7], [4.46, 10.73, 12.88], [1.49, 8.71, 13.05], [5.75, 0.5, 13.23], [3.16, 0.5, 13.23], [1.49, 3.42, 13.68], [1.49, 5.08, 13.69], [4.46, 5.51, 13.72], [4.46, 7.65, 13.89], [4.46, 2.1, 13.96], [4.46, 9.67, 14.15], [1.49, 9.42, 14.51], [0.19, 3.09, 14.63], [2.78, 3.09, 14.63], [2.97, 10.72, 15.11], [2.97, 5.14, 15.11], [0.0, 5.14, 15.11], [0.0, 10.72, 15.11], [5.75, 7.19, 15.59], [3.16, 7.19, 15.59], [4.46, 0.86, 15.72], [1.49, 0.61, 16.07], [1.49, 8.18, 16.26], [1.49, 2.62, 16.33], [1.49, 4.77, 16.5], [4.46, 5.2, 16.54], [4.46, 6.86, 16.54], [0.19, 9.78, 17.0], [2.78, 9.78, 17.0], [4.46, 1.57, 17.17], [1.49, 10.72, 17.35], [5.75, 2.51, 17.52], [3.16, 2.51, 17.52], [1.49, 5.43, 17.97], [1.49, 7.09, 17.98], [4.46, 7.52, 18.01], [4.46, 9.66, 18.18], [4.46, 4.11, 18.25], [4.46, 0.51, 18.44], [1.49, 0.26, 18.8], [0.19, 5.1, 18.92], [2.78, 5.1, 18.92], [2.97, 1.56, 19.4], [2.97, 7.15, 19.4], [0.0, 7.15, 19.4], [0.0, 1.56, 19.4], [5.75, 9.2, 19.88], [3.16, 9.2, 19.88], [4.46, 2.87, 20.01], [1.49, 2.62, 20.36], [1.49, 10.19, 20.55], [1.49, 4.63, 20.63], [1.49, 6.78, 20.79], [4.46, 7.21, 20.83], [4.46, 8.87, 20.83], [0.19, 0.62, 21.29], [2.78, 0.62, 21.29], [4.46, 3.58, 21.46], [1.49, 1.56, 21.64], [5.75, 4.52, 21.81], [3.16, 4.52, 21.81], [1.49, 7.44, 22.27], [1.49, 9.1, 22.27], [4.46, 9.53, 22.3], [4.46, 0.5, 22.47], [4.46, 6.13, 22.56], [4.45, 2.52, 22.73], [1.48, 2.27, 23.08], [0.19, 7.1, 23.22], [2.78, 7.1, 23.21], [2.96, 3.58, 23.67], [2.96, 9.17, 23.69], [0.01, 9.17, 23.7], [0.01, 3.57, 23.69], [5.74, 0.06, 24.17], [3.16, 0.06, 24.18], [4.46, 4.83, 24.37], [1.48, 4.61, 24.7], [1.49, 0.95, 24.87], [1.51, 6.64, 24.94], [1.49, 8.76, 25.09], [4.45, 9.26, 25.08], [4.45, 10.91, 25.13], [0.23, 2.55, 25.58], [2.78, 2.57, 25.51], [4.43, 5.51, 25.85], [1.51, 3.51, 25.94], [5.74, 6.48, 26.19], [3.18, 6.49, 26.12], [1.53, 9.38, 26.6], [1.49, 11.02, 26.57], [4.5, 0.46, 26.6], [4.43, 2.49, 26.49], [4.38, 8.12, 26.66], [4.58, 4.39, 27.06], [1.55, 4.04, 27.43], [0.11, 9.03, 27.41], [2.79, 8.93, 27.48], [-0.01, 11.01, 27.81], [0.26, 5.41, 27.82], [0.22, 11.04, 53.66], [3.2, 11.03, 53.22], [3.18, 11.04, 51.42], [3.17, 11.04, 49.6], [0.2, 11.04, 49.43], [3.17, 11.04, 46.97], [0.2, 11.04, 46.74], [0.2, 11.04, 44.92], [0.2, 11.04, 43.09], [3.17, 11.04, 42.86], [0.2, 11.04, 40.4], [3.17, 11.04, 40.16], [3.17, 11.04, 38.34], [3.17, 11.04, 36.52], [0.2, 11.04, 36.28], [3.16, 11.04, 33.75], [0.15, 11.05, 33.37], [0.14, 11.16, 31.57], [0.23, 0.05, 29.74], [3.16, 10.86, 29.37], [0.22, 5.46, 53.66], [3.2, 5.45, 53.22], [3.18, 5.45, 51.42], [3.17, 5.46, 49.6], [0.2, 5.46, 49.43], [3.17, 5.46, 46.97], [0.2, 5.45, 46.74], [0.2, 5.45, 44.92], [0.2, 5.45, 43.09], [3.17, 5.46, 42.86], [0.2, 5.46, 40.4], [3.17, 5.45, 40.16], [3.17, 5.45, 38.34], [3.17, 5.45, 36.52], [0.2, 5.46, 36.28], [3.17, 5.44, 33.76], [0.16, 5.45, 33.4], [0.18, 5.51, 31.6], [0.25, 5.59, 29.77], [3.29, 5.38, 29.37], [3.19, 2.66, 53.66], [0.22, 2.65, 53.22], [0.21, 2.66, 51.42], [0.2, 2.66, 49.6], [3.17, 2.66, 49.43], [0.2, 2.66, 46.97], [3.17, 2.66, 46.74], [3.17, 2.66, 44.92], [3.17, 2.66, 43.09], [0.2, 2.66, 42.86], [3.17, 2.66, 40.4], [0.2, 2.66, 40.16], [0.2, 2.66, 38.34], [0.2, 2.66, 36.52], [3.17, 2.66, 36.28], [0.22, 2.67, 33.84], [3.15, 2.64, 33.69], [3.28, 2.65, 31.87], [3.27, 2.77, 30.08], [0.56, 2.76, 29.73], [3.19, 8.25, 53.66], [0.22, 8.24, 53.22], [0.21, 8.25, 51.42], [0.2, 8.25, 49.6], [3.17, 8.25, 49.43], [0.2, 8.25, 46.97], [3.17, 8.25, 46.74], [3.17, 8.25, 44.92], [3.17, 8.25, 43.09], [0.2, 8.25, 42.86], [3.17, 8.25, 40.4], [0.2, 8.25, 40.16], [0.2, 8.25, 38.34], [0.2, 8.25, 36.52], [3.17, 8.25, 36.28], [0.22, 8.26, 33.85], [2.97, 8.22, 33.79], [3.27, 8.24, 32.0], [3.64, 8.36, 30.28], [0.39, 8.33, 29.93]], "largest_force_eV_per_A": 0.026}, "notes_on_the_results": {"warnings": ["Mg₂SiO₄'s bare levels, and so the dipole, are those of its partly filled plane, and may be far from a real surface's. So may the line-up, where the crystals hardly bond.", "Alone, the slab of Ba₂ZnN₂ has states deep in its gap, as a face that isn't fully reconstructed does. Its bare levels, the dipole and the work may therefore be far from a real surface's, and so may the line-up where the crystals hardly bond.", "The joined cell has next to no gap in r²SCAN, so the offsets depend on how the states there are filled."]}, "run_times": ["structure search with the learned potential PET-MAD and D3 (220 atoms): 856 s on 16 vCPUs (AMD EPYC).", "r²SCAN+rVV10 potentials and edges of a bulk crystal in our DFT code, 2 runs (5 to 28 atoms): 5 to 7 s each on 16 vCPUs (AMD EPYC, Intel Xeon).", "HSE06 band edges of a bulk crystal in our DFT code, 2 runs (5 to 28 atoms): 9 to 14 s each on 16 vCPUs (Intel Xeon).", "r²SCAN+rVV10 relaxation of a slab in our DFT code, 2 runs (80 to 220 atoms): 1,085 to 7,008 s each on 16 vCPUs (AMD EPYC, Intel Xeon).", "r²SCAN+rVV10 single point of a slab in our DFT code, 2 runs (80 to 220 atoms): 300 to 7,652 s each on 16 vCPUs (Intel Xeon).", "r²SCAN+rVV10 relaxation of a slab in our DFT code (140 atoms): 201 s on 16 vCPUs (Intel Xeon).", "r²SCAN+rVV10 single point of a slab in our DFT code (140 atoms): 102 s on 16 vCPUs (Intel Xeon)."]}